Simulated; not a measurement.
{"series": "Ordered monolayers: R–NH₂ → RNH₂*; bare Co(0001); 5.44 molecules per nm²", "what_changes": "the tail", "about": "These values are gathered from the members' own records, and the series may have further members that aren't given here. A pair of members is compared in the methods that have both. The methods disagree on it if two put it in opposite orders, each by more than any stated margin, and it's otherwise too close to tell if one is within that margin. Signs are counted likewise. A percentage is null where the mean size is within the margin. Agreement between methods doesn't show that they're right.", "quantities": [{"quantity": "the energy of the equation, per molecule, in eV", "methods_and_checks": ["Plane-wave PAW DFT in VASP 6.6.1, at 0 K with no vibrations. rev-vdW-DF2 relaxed the structures, and r²SCAN+rVV10, optB88-vdW and BEEF-vdW are single points on those. These calculations missed our marks against measured monolayers, as their changes of work function are off by 69 to 87%, mostly too negative, and their energies are unchecked. A second, harder search of 55 random layers found a packing over 0.1 eV lower for 3 of them, by up to 0.3 eV (16%). It moved their changes of work function, which depend strongly on the packing, by about 0.14 eV (12%) on average, and by up to 1.6 eV."], "members": [{"member": "R = butyl", "rev-vdW-DF2": -0.97, "r²SCAN+rVV10": -1.0, "optB88-vdW": -1.11, "BEEF-vdW": -0.53}, {"member": "R = octyl", "rev-vdW-DF2": -1.29, "r²SCAN+rVV10": -1.33, "optB88-vdW": -1.58, "BEEF-vdW": -0.77}, {"member": "R = dodecyl", "rev-vdW-DF2": -1.63, "r²SCAN+rVV10": -1.68, "optB88-vdW": -2.06, "BEEF-vdW": -1.04}, {"member": "R = octadecyl", "rev-vdW-DF2": -2.15, "r²SCAN+rVV10": -2.21, "optB88-vdW": -2.8, "BEEF-vdW": -1.48}], "agreement": {"margin": 0.1, "all methods": {"on_each_member's_sign": {"agree": 4, "disagree": 0}, "on_each_pair's_order": {"agree": 6, "disagree": 0}}, "r²SCAN+rVV10 against rev-vdW-DF2": {"on_each_member's_sign": {"agree": 4, "disagree": 0}, "on_each_pair's_order": {"agree": 6, "disagree": 0}, "mean_difference": -0.045, "mean_absolute_difference_as_percent_of_the_mean_size": 3.0, "mean_absolute_difference_in_changes_between_members_as_percent_of_their_mean_size": 2.6}, "optB88-vdW against rev-vdW-DF2": {"on_each_member's_sign": {"agree": 4, "disagree": 0}, "on_each_pair's_order": {"agree": 6, "disagree": 0}, "mean_difference": -0.378, "mean_absolute_difference_as_percent_of_the_mean_size": 25.0, "mean_absolute_difference_in_changes_between_members_as_percent_of_their_mean_size": 43.0}, "BEEF-vdW against rev-vdW-DF2": {"on_each_member's_sign": {"agree": 4, "disagree": 0}, "on_each_pair's_order": {"agree": 6, "disagree": 0}, "mean_difference": 0.555, "mean_absolute_difference_as_percent_of_the_mean_size": 36.8, "mean_absolute_difference_in_changes_between_members_as_percent_of_their_mean_size": 19.6}}}, {"quantity": "the change of work function, in eV", "methods_and_checks": ["Plane-wave PAW DFT in VASP 6.6.1, at 0 K with no vibrations. rev-vdW-DF2 relaxed the structures, and r²SCAN+rVV10, optB88-vdW and BEEF-vdW are single points on those. These calculations missed our marks against measured monolayers, as their changes of work function are off by 69 to 87%, mostly too negative, and their energies are unchecked. A second, harder search of 55 random layers found a packing over 0.1 eV lower for 3 of them, by up to 0.3 eV (16%). It moved their changes of work function, which depend strongly on the packing, by about 0.14 eV (12%) on average, and by up to 1.6 eV."], "members": [{"member": "R = butyl", "rev-vdW-DF2": -3.2, "r²SCAN+rVV10": -3.28, "optB88-vdW": -3.16, "BEEF-vdW": -3.11}, {"member": "R = octyl", "rev-vdW-DF2": -3.2, "r²SCAN+rVV10": -3.29, "optB88-vdW": -3.18, "BEEF-vdW": -3.12}, {"member": "R = dodecyl", "rev-vdW-DF2": -3.24, "r²SCAN+rVV10": -3.31, "optB88-vdW": -3.23, "BEEF-vdW": -3.15}, {"member": "R = octadecyl", "rev-vdW-DF2": -3.24, "r²SCAN+rVV10": -3.31, "optB88-vdW": -3.19, "BEEF-vdW": -3.15}], "agreement": {"margin": 0.3, "all methods": {"on_each_member's_sign": {"agree": 4, "disagree": 0}, "on_each_pair's_order": {"agree": 0, "disagree": 0, "too_close_to_tell": 6}}, "r²SCAN+rVV10 against rev-vdW-DF2": {"on_each_member's_sign": {"agree": 4, "disagree": 0}, "on_each_pair's_order": {"agree": 0, "disagree": 0, "too_close_to_tell": 6}, "mean_difference": -0.0775, "mean_absolute_difference_as_percent_of_the_mean_size": 2.4, "mean_absolute_difference_in_changes_between_members_as_percent_of_their_mean_size": null}, "optB88-vdW against rev-vdW-DF2": {"on_each_member's_sign": {"agree": 4, "disagree": 0}, "on_each_pair's_order": {"agree": 0, "disagree": 0, "too_close_to_tell": 6}, "mean_difference": 0.03, "mean_absolute_difference_as_percent_of_the_mean_size": 0.9, "mean_absolute_difference_in_changes_between_members_as_percent_of_their_mean_size": null}, "BEEF-vdW against rev-vdW-DF2": {"on_each_member's_sign": {"agree": 4, "disagree": 0}, "on_each_pair's_order": {"agree": 0, "disagree": 0, "too_close_to_tell": 6}, "mean_difference": 0.0875, "mean_absolute_difference_as_percent_of_the_mean_size": 2.7, "mean_absolute_difference_in_changes_between_members_as_percent_of_their_mean_size": null}}}]}